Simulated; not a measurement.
{"subject": "Segregation of Ti to the Σ9 (221)[1-10] symmetric tilt boundary of Mo (bcc)", "series": ["Guests at the Σ9 (221)[1-10] symmetric tilt boundary of Mo (bcc), in which the guest changes", "Ti at the grain boundaries of Mo (bcc), in which the boundary changes", "Ti at the Σ9 (221)[1-10] symmetric tilt boundary of bcc metals, in which the host changes"], "method": "Plane-wave PAW r²SCAN, at a cutoff of 450 eV, with no spin–orbit coupling, zero-point energy or entropy. The periodic cell has 144 sites and one guest for every 0.89 nm² of the boundary, 9.5 Å from its images. Its size is fixed, and its second boundary, whose atoms are held, is 12.9 Å away. The learned potential PET-MAD proposed forms at the boundary from 30 starts. r²SCAN relaxed 7 of those forms, mostly the likeliest to be lowest. The perfect crystal, in a cell of 128 sites, was searched likewise. The starts had the guest both on sites and in holes, and an atom that it replaces goes to the perfect crystal. A guest beside a vacancy wasn't tried, and a large one may lie lower there. Relaxations ran to 0.015 eV/Å, looser than the program's default, on 4 k-points with a Gaussian smearing of 0.25 eV. Each energy is a single point on 26 k-points, at a smearing of 0.15 eV, with a search for lower electronic states, extrapolated to no smearing. In those the program solves a few k-points and interpolates to the rest, which isn't its default, and the search's trials take a coarser mesh. The other cells' meshes are about as dense. The other methods are such single points on r²SCAN's lowest structures, scaled to their own volume of Mo: PBEsol (330 eV, lengths × 0.9932) and RPBE (330 eV, lengths × 1.008). Neighbours are an element's atoms up to 1.25 times as far as its nearest. A segregation energy is a form's energy less that of the guest's lowest form in the perfect crystal, so a negative one means that the boundary binds it. Whether the guest would dissolve or precipitate isn't tested.", "known_errors": "In our tests on 14 cases in metals, twice the area moved the lowest segregation energy by 0.04 eV on average (6% of the mean size, and at most 0.20 eV), and the change in the work of separation by 0.05 eV on average (5% of the mean size, and at most 0.39 eV). Harder searches on other potentials found a form over 0.05 eV lower, in the bulk or at the boundary, in none of 40 random cases, and on the faces in 1 of 40.", "lab_check": "This sort missed its lab check, of segregation energies in metals. Differences between guests' enthalpies in one metal were off by 0.43 eV, or 139% of their measured size. The median of three of our higher-energy boundaries stood for a polycrystal. Ours is the lowest site's energy at 0 K, while a measurement is made hot, and averages over many sites.", "clean_boundary": {"method": "r²SCAN", "crystal": "bcc", "sigma": 9, "disorientation_deg": 38.94, "energy_J_m2": 2.258, "excess_volume_A": 0.25, "work_of_separation_J_m2": 4.32, "roomiest_hole_radius_A": 2.11, "roomiest_hole_radius_in_the_bulk_A": 1.76, "repeat_in_coincidence_cells": 1, "found_by": "A search of 2,427 trials on interatomic potentials, ranked by the learned PET-MAD, varied the grains' slide, the boundary's number of atoms and its repeat, at the crystal's composition. r²SCAN relaxed the lowest candidates, and this is the lowest of those that ended soundly, or the simplest that ties with it. Another form lies within 3% of its energy."}, "in_the_perfect_crystal": [{"form": "in place of Mo", "r²SCAN": {"site_without_the_guest": {"neighbours": "14 Mo at a mean 2.91 Å", "Voronoi_volume_A3": 15.6}, "guest_to_neighbours_A": {"Mo": [2.74, 2.74, 2.74, 2.74, 2.74, 2.74, 2.74, 2.74, 3.14, 3.14, 3.14, 3.14, 3.14, 3.14]}, "guest_Voronoi_volume_A3": 15.8, "largest_move_of_the_host_A": 0.01, "guest_Bader_charge_e": 1.2}}], "at_the_boundary": [{"form": "in place of Mo, 1.0 Å from the plane (the roomiest site)", "such_places_per_nm2": 3.36, "r²SCAN": {"site_without_the_guest": {"neighbours": "13 Mo at a mean 3.01 Å", "Voronoi_volume_A3": 18.6}, "guest_to_neighbours_A": {"Mo": [2.73, 2.73, 2.89, 2.89, 2.96, 2.96, 3.03, 3.08, 3.21, 3.27, 3.32, 3.41]}, "guest_Voronoi_volume_A3": 19.2, "largest_move_of_the_host_A": 0.06, "guest_Bader_charge_e": 1.27, "segregation_energy_eV": -0.29}}, {"form": "in place of Mo, 2.3 Å from the plane", "such_places_per_nm2": 3.36, "r²SCAN": {"site_without_the_guest": {"neighbours": "13 Mo at a mean 2.91 Å", "Voronoi_volume_A3": 16.4}, "guest_to_neighbours_A": {"Mo": [2.7, 2.75, 2.75, 2.79, 2.81, 2.81, 2.83, 2.9, 2.9, 3.15, 3.15, 3.16, 3.19, 3.34]}, "guest_Voronoi_volume_A3": 16.7, "largest_move_of_the_host_A": 0.04, "guest_Bader_charge_e": 1.24, "segregation_energy_eV": 0.02}}, {"form": "in place of Mo, 3.8 Å from the plane", "such_places_per_nm2": 3.36, "r²SCAN": {"site_without_the_guest": {"neighbours": "14 Mo at a mean 2.91 Å", "Voronoi_volume_A3": 15.7}, "guest_to_neighbours_A": {"Mo": [2.73, 2.73, 2.73, 2.75, 2.76, 2.76, 2.77, 2.84, 3.05, 3.06, 3.13, 3.15, 3.15, 3.16]}, "guest_Voronoi_volume_A3": 15.9, "largest_move_of_the_host_A": 0.06, "guest_Bader_charge_e": 1.22, "segregation_energy_eV": 0.06}}, {"form": "in place of Mo, 3.2 Å from the plane", "such_places_per_nm2": 3.36, "r²SCAN": {"site_without_the_guest": {"neighbours": "12 Mo at a mean 2.87 Å", "Voronoi_volume_A3": 15.8}, "guest_to_neighbours_A": {"Mo": [2.61, 2.71, 2.71, 2.75, 2.75, 2.78, 2.79, 2.82, 3.14, 3.16, 3.17, 3.17, 3.24, 3.24]}, "guest_Voronoi_volume_A3": 15.9, "largest_move_of_the_host_A": 0.04, "guest_Bader_charge_e": 1.18, "segregation_energy_eV": 0.08}}, {"form": "in place of Mo, 2.7 Å from the plane", "such_places_per_nm2": 3.36, "r²SCAN": {"site_without_the_guest": {"neighbours": "13 Mo at a mean 2.90 Å", "Voronoi_volume_A3": 16.6}, "guest_to_neighbours_A": {"Mo": [2.72, 2.73, 2.73, 2.76, 2.76, 2.78, 2.83, 2.97, 2.97, 3.02, 3.16, 3.19, 3.2]}, "guest_Voronoi_volume_A3": 16.8, "largest_move_of_the_host_A": 0.05, "guest_Bader_charge_e": 1.23, "segregation_energy_eV": 0.08}}, {"form": "in place of Mo, 3.8 Å from the plane", "such_places_per_nm2": 3.36, "r²SCAN": {"site_without_the_guest": {"neighbours": "14 Mo at a mean 2.91 Å", "Voronoi_volume_A3": 15.7}, "guest_to_neighbours_A": {"Mo": [2.69, 2.74, 2.74, 2.74, 2.74, 2.75, 2.75, 2.96, 3.06, 3.06, 3.07, 3.15, 3.15, 3.16]}, "guest_Voronoi_volume_A3": 15.9, "largest_move_of_the_host_A": 0.04, "guest_Bader_charge_e": 1.22, "segregation_energy_eV": 0.11}}, {"form": "in place of Mo, 0.5 Å from the plane (the tightest site)", "such_places_per_nm2": 3.36, "r²SCAN": {"site_without_the_guest": {"neighbours": "10 Mo at a mean 2.74 Å", "Voronoi_volume_A3": 14.9}, "guest_to_neighbours_A": {"Mo": [2.41, 2.46, 2.58, 2.71, 2.72, 2.76, 2.91, 2.91, 2.92, 2.92]}, "guest_Voronoi_volume_A3": 14.8, "largest_move_of_the_host_A": 0.04, "guest_Bader_charge_e": 0.96, "segregation_energy_eV": 0.33}}], "lowest_form": {"segregation_energy_eV": {"r²SCAN": -0.29, "PBEsol": -0.21, "RPBE": -0.27}, "agreement": "The methods agree on the sign. In r²SCAN, PBEsol and RPBE the boundary binds the guest. They span 0.08 eV, or 28% of the largest."}, "cohesion": {"method": "The cell is parted at the weakest cut that was found for the clean boundary (others may be as weak) by 13 Å of vacuum, with a dipole correction, and relaxed. The change in the work of separation is the guest's energy on the faces less that in its lowest form at the boundary (Rice and Wang's measure), so a positive one strengthens it and a negative one embrittles it. This is ideal brittle parting, with no plasticity, and it matters only as far as the guest gathers there. r²SCAN relaxed 5 of the potential's forms on the faces. Some places that would also draw an added Mo atom out of the perfect crystal aren't counted for an added guest.", "lab_check": "This sort passed its lab check, of the sign of a guest's effect on cohesion in metals. Most of those measurements are loose, and the size of the change is unchecked.", "with_the_guest_in_its_lowest_form_on_or_just_under_either_face": {"form": "in place of Mo, 0.8 Å beneath the outermost plane of a face, though open to the vacuum", "r²SCAN": {"site_without_the_guest": {"neighbours": "10 Mo at a mean 2.84 Å"}, "guest_to_neighbours_A": {"Mo": [2.7, 2.76, 2.76, 2.76, 2.76, 2.76, 3.0, 3.08, 3.14, 3.14]}, "largest_move_of_the_host_A": 0.05, "guest_Bader_charge_e": 1.09, "change_in_work_function_eV": 0.02, "segregation_energy_eV": -0.17}, "change_in_work_of_separation_eV_per_guest": {"r²SCAN": 0.11, "PBEsol": 0.03, "RPBE": 0.11}, "at_this_coverage": {"r²SCAN": {"J_m2": 0.02, "percent_of_the_clean_work": 0.5}}, "agreement": "In r²SCAN and RPBE it raises the work of separation of the boundary. In PBEsol the value is within 0.05 eV of zero. They span 0.08 eV, or 73% of the largest."}, "with_the_guest_left_where_that_cut_finds_it": "the same form"}, "structure": {"about": "The lowest form at the boundary, relaxed in r²SCAN, in Å, from the guest outwards. The boundary is normal to z.", "cell": [[6.684, 6.684, 0.0], [-6.684, 6.684, 0.0], [0.0, 0.0, 25.712]], "atoms": "Ti 0.00 0.00 0.00; Mo 2.26 -1.52 -0.13; Mo -2.26 -1.52 -0.13; Mo -2.25 1.42 1.12; Mo 2.25 1.42 1.12; Mo -2.25 1.26 -1.44; Mo 2.25 1.26 -1.44; Mo 0.00 -3.02 -0.14; Mo 0.00 -2.19 2.16; Mo 0.00 0.75 3.12; Mo 0.00 2.73 -1.80; Mo 0.00 2.91 1.59; Mo 0.00 -2.36 -2.46; Mo 0.00 0.57 -3.38; Mo -2.21 -0.74 2.57; Mo 2.22 -0.74 2.57; Mo -2.22 -0.92 -2.87; Mo 2.22 -0.92 -2.87; Mo -2.23 3.69 -0.15; Mo 2.24 3.69 -0.15; Mo -4.46 0.01 0.30; Mo 4.46 0.01 0.30; Mo -2.23 -3.76 1.60; Mo 2.23 -3.76 1.60; Mo 2.23 2.21 3.69; Mo -2.23 2.21 3.69; Mo -2.23 -3.97 -1.79; Mo 2.23 -3.97 -1.79; Mo 0.00 -1.47 4.71; Mo -2.23 2.04 -3.94; Mo 2.23 2.04 -3.94; Mo 0.00 5.19 -0.13; Mo 0.00 -1.67 -4.99; Mo 0.00 -5.28 1.12; Mo -4.47 -2.19 2.17; Mo 4.47 -2.19 2.17; Mo -2.23 4.33 -2.49; Mo 2.23 4.33 -2.49; Mo -4.46 0.74 3.14; Mo 4.46 0.74 3.14; Mo -2.23 -2.96 4.20; Mo 2.23 -2.96 4.20; Mo 0.00 3.72 4.20; Mo -4.46 0.56 -3.38; Mo 4.46 0.56 -3.38; Mo 0.00 -5.46 -1.46; Mo 0.00 3.51 -4.46; Mo 2.23 0.01 5.24; Mo -2.23 0.01 5.24; Mo 0.00 -4.46 3.68; Mo -2.22 -3.17 -4.45; Mo 2.23 -3.17 -4.45; Mo -2.22 -0.20 -5.51; Mo 2.23 -0.20 -5.51; Mo 0.00 1.50 5.76; Mo 0.00 -4.65 -3.94; Mo 0.00 1.29 -6.03; Mo 0.00 5.76 -2.89; Mo 0.00 5.94 2.58; Mo 4.45 -1.47 4.72; Mo -4.45 -1.47 4.72; Mo -4.45 -1.67 -5.00; Mo 4.45 -1.67 -5.00; Mo 0.00 -3.69 6.30; Mo -2.23 2.99 6.30; Mo 2.23 2.99 6.30; Mo 0.00 -0.71 7.34; Mo 4.46 1.50 5.77; Mo -4.46 1.50 5.76; Mo -2.23 2.78 -6.56; Mo 2.23 2.78 -6.56; Mo -2.23 -2.21 6.82; Mo 2.23 -2.21 6.82; Mo -4.45 1.29 -6.03; Mo 4.46 1.29 -6.03; Mo 0.00 -3.91 -6.56; Mo 0.00 -0.93 -7.61; Mo -2.22 -2.42 -7.09; Mo 2.23 -2.42 -7.09; Mo 0.00 4.47 6.82; Mo 2.23 0.76 7.85; Mo -2.23 0.76 7.85; Mo 0.00 4.27 -7.09; Mo -2.23 0.55 -8.14; Mo 2.23 0.55 -8.14; Mo 0.00 -6.67 5.25; Mo 0.00 6.49 -5.52; Mo -4.45 -0.71 7.34; Mo 4.45 -0.71 7.34; Mo 0.00 2.26 8.41; Mo -4.45 -0.93 -7.61; Mo 4.46 -0.93 -7.61; Mo 0.00 2.04 -8.66; Mo 0.00 -2.94 8.91; Mo 0.00 -3.14 -9.16; Mo -2.23 -4.42 8.41; Mo 2.23 -4.42 8.41; Mo 0.00 -5.92 7.86; Mo 2.23 -1.46 9.48; Mo -2.23 -1.46 9.48; Mo 2.23 3.74 8.91; Mo -2.23 3.74 8.91; Mo -4.45 2.04 -8.66; Mo 4.46 2.04 -8.66; Mo 0.00 0.03 9.96; Mo 2.23 3.54 -9.16; Mo -2.23 3.54 -9.16; Mo -2.23 -1.67 -9.73; Mo 2.23 -1.67 -9.73; Mo 0.00 -6.13 -8.14; Mo 0.00 -0.19 -10.28; Mo -2.23 1.46 10.38; Mo 2.23 1.46 10.38; Mo 0.00 5.22 9.48; Mo 4.45 0.03 9.96; Mo -4.46 0.03 9.96; Mo 0.00 5.01 -9.73; Mo -2.23 1.25 -10.69; Mo 2.23 1.25 -10.69; Mo -4.45 -0.19 -10.28; Mo 4.46 -0.19 -10.28; Mo 0.00 3.07 11.09; Mo 0.00 -2.13 11.39; Mo 0.00 2.82 -11.25; Mo 0.00 -5.23 10.38; Mo -2.23 -3.61 11.09; Mo 2.23 -3.61 11.09; Mo 0.00 -2.36 -11.75; Mo 0.00 -5.43 -10.69; Mo -2.23 -3.87 -11.25; Mo 2.23 -3.87 -11.25; Mo -4.45 -2.13 11.39; Mo 4.46 -2.13 11.39; Mo -2.23 4.33 -11.75; Mo 2.23 4.33 -11.75; Mo 0.00 0.56 12.73; Mo -2.23 -0.95 -12.56; Mo 2.23 -0.95 -12.56; Mo -2.23 2.08 12.70; Mo 2.23 2.08 12.70; Mo -4.45 0.56 12.73; Mo 4.46 0.56 12.73; Mo 0.00 -4.61 12.70; Mo 0.00 5.73 -12.56"}, "run_times": ["relaxations with the learned potential PET-MAD, which propose the guest's sites, 3 runs (128 to 144 atoms): 64 to 99 s each on 16 vCPUs (AMD EPYC, Intel Xeon).", "r²SCAN relaxation, 13 runs (128 to 144 atoms): 177 to 800 s each on 8 vCPUs (AMD EPYC, Intel Xeon).", "r²SCAN single point, with a search for lower electronic states, in the DFT code, 7 runs (128 to 144 atoms): 340 to 1,710 s each on 16 vCPUs (AMD EPYC, Intel Xeon).", "r²SCAN single point, with a search for lower electronic states, in the DFT code, 6 runs (128 to 144 atoms): 35 to 76 s each on one H200.", "PBEsol stresses of the perfect crystal, for its lattice, in the DFT code (1 atoms): 5 s on 16 vCPUs (AMD EPYC).", "PBEsol single point, with a search for lower electronic states, in the DFT code, 6 runs (128 to 144 atoms): 20 to 29 s each on one H200.", "RPBE stresses of the perfect crystal, for its lattice, in the DFT code (1 atoms): 4 s on 16 vCPUs (AMD EPYC).", "RPBE single point, with a search for lower electronic states, in the DFT code, 5 runs (128 to 144 atoms): 19 to 42 s each on one H200.", "RPBE single point, with a search for lower electronic states, in the DFT code (128 atoms): 17 s on one H100.", "r²SCAN relaxation, in which at least one calculation stopped for want of memory: 480 s on 8 vCPUs (AMD EPYC).", "r²SCAN relaxation, 6 runs (144 atoms): 15 to 19 s each on one H200.", "r²SCAN relaxation (144 atoms): 357 s on 16 vCPUs (Intel Xeon)."]}